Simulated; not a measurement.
{"property": "wetting of a surface by a metal: the energies of its first pseudomorphic layers", "metal": "Pd", "substrate": "Nb(110)", "series": ["Whole layers on Nb(110), by the metal", "Whole layers of Pd, by the substrate"], "slab": "The slab was cut from the bulk crystal, and its lowest 2 atoms are held. Its cell has 8 atoms.", "method": "Plane-wave PAW DFT, with a dipole correction, a 17×15 k-mesh and 0.15 eV of Gaussian smearing, from which the energies are extrapolated to none. r²SCAN+rVV10 (cutoff 450 eV) chose the structures. PBEsol (420 eV), rev-vdW-DF2 (420 eV) and RPBE (420 eV) relaxed those again wherever they give a value, with no wider search. Each of these has its own lattice constant. In the DFT code each final energy had a search for lower electronic states with collinear spins, which doesn't try every magnetic order. There is no spin–orbit, zero-point or thermal term, and no vibrations were calculated. The free atom is in each method's lowest state, which needn't be the real atom's.", "search": "Each layer has one atom in the face's smallest cell. It was relaxed from each deep hollow of the best stack so far. The stacks of two and three were also built whole on the clean slab, with each layer in either of its two deepest places, and relaxed. Each method then relaxed the best again from a shifted start with no symmetry, while the other places may be saddles. The buried layer began as the first, with its atom and the substrate's top one swapped. The face's smallest cell allows nothing with a longer period, such as a slightly denser or looser layer, a dislocation, a ripple, or an alloy or antiferromagnetic order within a layer, any of which could lie lower. The clean face is unreconstructed too, which favours wetting where the real one reconstructs.", "definitions": "A layer's energy is the best stack's with it less the best without it, for each atom, over the unstrained bulk metal. If the first is negative, a whole layer is lower than large islands on this bare surface, so the metal wets it in equilibrium. If it's positive, this pseudomorphic layer alone doesn't wet.", "known_errors": "This method missed our own mark against measurements. In r²SCAN+rVV10 the first layer's sign gave the observed growth in 29 of 35 pairs, and wrongly said 'wets' in 1 and 'does not wet' in 5, while guessing that metals alone are wetted gets 29. Most of the latter misses are cobalt's. Real growth needn't be in equilibrium, and no nitride or carbide was among those pairs. On twelve of their own faces, metals' layers, which should be zero, were within 0.04 eV of it (about 1% of their cohesive energies). The smallest cell can hold a layer that isn't stable. ", "doubts": ["Bulk Pd is magnetic in r²SCAN+rVV10 and RPBE, which the real metal isn't."], "layers'_energies_over_the_bulk_metal_eV": {"layer 1": {"r²SCAN+rVV10": -0.92, "PBEsol": -0.91, "rev-vdW-DF2": -0.94, "RPBE": -1.01}, "layer 2": {"r²SCAN+rVV10": 0.32, "PBEsol": 0.31, "rev-vdW-DF2": 0.27, "RPBE": 0.25}, "layer 3": {"r²SCAN+rVV10": 0.17, "PBEsol": 0.18, "rev-vdW-DF2": 0.16, "RPBE": 0.13}}, "agreement_on_the_sign": {"layer 1": "all 4 methods agree", "layer 2": "all 4 methods agree", "layer 3": "all 4 methods agree"}, "first_layer's_change_of_the_surface_energy_J_per_m2": {"r²SCAN+rVV10": -1.93, "PBEsol": -1.92, "rev-vdW-DF2": -1.96, "RPBE": -2.07}, "first_layer's_binding_against_free_atoms_eV": {"r²SCAN+rVV10": 5.36, "PBEsol": 5.35, "rev-vdW-DF2": 4.96, "RPBE": 4.1}, "first_layer_buried_under_the_substrate's_top_layer_over_lying_on_it_eV": {"r²SCAN+rVV10": 0.76, "PBEsol": 0.71, "rev-vdW-DF2": 0.73, "RPBE": 0.84}, "free_atom's_unpaired_electrons": {"r²SCAN+rVV10": 0.0, "PBEsol": 0.0, "rev-vdW-DF2": 0.0, "RPBE": 0.0}, "bulk_metal_cohesive_energy_eV": {"r²SCAN+rVV10": 4.44, "PBEsol": 4.44, "rev-vdW-DF2": 4.02, "RPBE": 3.09}, "in_r²SCAN+rVV10": {"surface_cell_ang": [[2.852, 0.0], [1.902, 2.689]], "bulk_metal": "fcc, with a = 3.890 Å", "principal_strains_of_the_layers_percent": {"against its own fcc (111)": [19.7, -2.2], "against bcc (110) at the same volume per atom": [6.7, 6.7]}, "clean_slab": {"work_function_eV": 4.68}, "with 1 layer": {"neighbours_beneath_from_the_first_layer_up": ["2 Nb at 2.67 Å and 1 Nb at 2.86 Å"], "bader_charges_from_the_first_layer_up_e": [-0.48], "Hirshfeld_moments_from_the_first_layer_up_muB": [0.0], "top_layer's_d_band_centre_within_-10_to_8_eV_of_the_Fermi_level_eV": -2.38, "work_function_eV": 4.26, "atoms_ang": ["Nb 0.000 0.000 2.000", "Nb 0.951 1.345 4.329", "Nb 0.000 0.000 6.649", "Nb 0.951 1.345 8.974", "Nb 0.001 0.000 11.297", "Nb 0.955 1.343 13.635", "Nb 0.011 -0.006 15.944", "Nb 0.958 1.342 18.281", "Pd 2.202 2.479 20.356"]}, "with 2 layers": {"neighbours_beneath_from_the_first_layer_up": ["2 Nb at 2.66 Å and 1 Nb at 3.01 Å", "2 Pd at 2.72 Å and 1 Pd at 2.82 Å"], "bader_charges_from_the_first_layer_up_e": [-0.39, -0.08], "Hirshfeld_moments_from_the_first_layer_up_muB": [0.0, 0.0], "top_layer's_d_band_centre_within_-10_to_8_eV_of_the_Fermi_level_eV": -1.43, "work_function_eV": 5.35, "atoms_ang": ["Nb 0.000 0.000 2.000", "Nb 0.951 1.345 4.329", "Nb 0.001 -0.001 6.649", "Nb 0.955 1.341 8.976", "Nb 0.005 -0.005 11.299", "Nb 0.954 1.340 13.639", "Nb -0.004 -0.001 15.957", "Nb 0.940 1.349 18.245", "Pd 1.765 2.782 20.331", "Pd 3.087 3.865 22.443"]}, "with 3 layers": {"neighbours_beneath_from_the_first_layer_up": ["2 Nb at 2.68 Å and 1 Nb at 2.93 Å", "2 Pd at 2.73 Å and 1 Pd at 2.77 Å", "2 Pd at 2.64 Å and 1 Pd at 2.87 Å, and straight above Nb at a depth of 8.55 Å"], "bader_charges_from_the_first_layer_up_e": [-0.42, -0.01, -0.03], "Hirshfeld_moments_from_the_first_layer_up_muB": [0.02, 0.21, 0.29], "top_layer's_d_band_centre_within_-10_to_8_eV_of_the_Fermi_level_eV": -1.58, "work_function_eV": 5.05, "atoms_ang": ["Nb 0.000 0.000 2.000", "Nb 0.951 1.345 4.329", "Nb 0.001 0.000 6.650", "Nb 0.954 1.345 8.976", "Nb 0.007 0.001 11.299", "Nb 0.957 1.348 13.634", "Nb -0.006 0.012 15.958", "Nb 0.928 1.369 18.271", "Pd 1.651 2.874 20.362", "Pd 3.045 3.905 22.474", "Pd 3.742 5.429 24.509"]}, "with the buried layer": {"top_atoms_ang": ["Nb 0.938 1.346 13.628", "Nb -0.017 0.003 15.916", "Pd 0.793 1.446 18.107", "Nb 1.941 2.652 20.254"]}}, "run_times": ["r²SCAN+rVV10 relaxation of a bulk metal in the DFT code, 2 runs (1 atoms): 9 to 10 s each on 8 vCPUs (AMD EPYC).", "r²SCAN+rVV10 relaxation of a clean slab (8 atoms): 112 s on 16 vCPUs (AMD EPYC).", "r²SCAN+rVV10 relaxation of whole layers, with the search for lower states, in the DFT code, 22 runs (9 to 11 atoms): 315 to 4,056 s each on 8 vCPUs (AMD EPYC, AMD EPYC 9755, Intel Xeon).", "r²SCAN+rVV10 relaxation of whole layers from a shifted start, with no symmetry, in the DFT code, 4 runs (9 to 11 atoms): 196 to 568 s each on 8 vCPUs (AMD EPYC).", "PBEsol relaxation of a bulk metal in the DFT code, 2 runs (1 atoms): 7 to 8 s each on 8 vCPUs (AMD EPYC).", "PBEsol relaxation of a clean slab (8 atoms): 14 s on 16 vCPUs (AMD EPYC).", "PBEsol relaxation of whole layers, with the search for lower states, in the DFT code, 4 runs (9 to 11 atoms): 187 to 579 s each on 8 vCPUs (AMD EPYC, Intel Xeon).", "PBEsol relaxation of whole layers from a shifted start, with no symmetry, in the DFT code, 4 runs (9 to 11 atoms): 50 to 104 s each on 8 vCPUs (AMD EPYC).", "rev-vdW-DF2 relaxation of a bulk metal in the DFT code, 2 runs (1 atoms): 9 s each on 8 vCPUs (AMD EPYC).", "rev-vdW-DF2 relaxation of a clean slab (8 atoms): 19 s on 16 vCPUs (AMD EPYC).", "rev-vdW-DF2 relaxation of whole layers, with the search for lower states, in the DFT code, 4 runs (9 to 11 atoms): 173 to 363 s each on 8 vCPUs (AMD EPYC).", "rev-vdW-DF2 relaxation of whole layers from a shifted start, with no symmetry, in the DFT code, 4 runs (9 to 11 atoms): 78 to 170 s each on 8 vCPUs (AMD EPYC).", "RPBE relaxation of a bulk metal in the DFT code, 2 runs (1 atoms): 8 to 12 s each on 8 vCPUs (AMD EPYC).", "RPBE relaxation of a clean slab (8 atoms): 16 s on 16 vCPUs (AMD EPYC).", "RPBE relaxation of whole layers, with the search for lower states, in the DFT code, 4 runs (9 to 11 atoms): 159 to 281 s each on 8 vCPUs (AMD EPYC).", "RPBE relaxation of whole layers from a shifted start, with no symmetry, in the DFT code, 4 runs (9 to 11 atoms): 61 to 144 s each on 8 vCPUs (AMD EPYC).", "r²SCAN+rVV10 single point of a clean slab, with the search for lower states, in the DFT code (8 atoms): 85 s on 16 vCPUs (AMD EPYC).", "r²SCAN+rVV10 states of a free atom in the DFT code (1 atoms): 108 s on 8 vCPUs (AMD EPYC).", "PBEsol single point of a clean slab, with the search for lower states, in the DFT code (8 atoms): 44 s on 16 vCPUs (AMD EPYC).", "PBEsol states of a free atom in the DFT code (1 atoms): 14 s on 8 vCPUs (AMD EPYC).", "rev-vdW-DF2 single point of a clean slab, with the search for lower states, in the DFT code (8 atoms): 45 s on 16 vCPUs (AMD EPYC).", "rev-vdW-DF2 states of a free atom in the DFT code (1 atoms): 28 s on 8 vCPUs (AMD EPYC).", "RPBE single point of a clean slab, with the search for lower states, in the DFT code (8 atoms): 42 s on 16 vCPUs (AMD EPYC).", "RPBE states of a free atom in the DFT code (1 atoms): 18 s on 8 vCPUs (AMD EPYC)."]}